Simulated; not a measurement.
{"material": "Pnnm CuSe₂(010) on Pna2₁ MgGeN₂(010)", "family": "metals on semiconductors and insulators", "design": {"substrate": "MgGeN2", "film": "CuSe2", "fit": 1}, "method": "One abrupt interface between two stoichiometric slabs in vacuum, at 0 K, with the film strained to the substrate. Indices are on the axes of each space group's standard setting. Each crystal was relaxed beforehand in r²SCAN+rVV10 in VASP. The learned potential PET-MAD ranked its faces and endings, and with D3 chose the arrangement, and but for magnetic metals and some other magnets set the film's thinning and inner displacements and each slab's far face, which DFT holds as they are. r²SCAN+rVV10 in our DFT code (PAW, 480 eV, dipole correction) relaxed up to 6 Å on each side of the interface, and the same atoms of each slab alone, for up to three pairs of endings. The values are those of the pair with the highest work of separation less the cost of its two cuts, which is the potential's less what the bare slabs gain in DFT. Band edges are those of the unstrained bulk crystals in HSE06, plus any spin–orbit shift from r²SCAN in VASP, lined up by the atoms' potentials in each slab's middle, and followed to the interface along any field there.", "check_against_measurements": {"summary": "The barriers were compared with published measurements on 249 pairs, whatever face was measured and with a pair's two barriers related by its measured gap, and were 0.45 eV off for electrons and 0.53 for holes (root mean square), with the largest misses on wide gaps. Their differences between two substrates under one metal beat predicting none, though for electrons only narrowly without the gaps of over 5 eV, but those between two metals on one substrate didn't: they were 0.44 eV off against 0.38, though 70% of those measured at 0.2 eV or more had the right sign. The works were compared with those of 62 pairs, mostly from liquid drops on ceramics or glass and then raised by 28% (the median by which the solid metals' calculated surface energies exceed their liquids' measured surface tensions), and were 0.76 J/m² too high on average, most of all on nitrides, SiC and diamond, and their differences were worse than predicting none (1.04 against 0.54 J/m²). The dipole is unchecked. Where two metals' barriers were calculated to differ by 0.65 eV or more, the measured difference was typically a third of that, so a ranking of metals is the calculation's, and may not hold in real contacts. The 25 electron barriers that were calculated at 0.6 eV or less, with 1.5 eV or more for holes, were 0.5 eV too low on average. About a fifth of the library was added after this comparison: most of its magnets, ordered alloys and semimetals, every crystal of over 24 atoms, and those with Pr, Nd or a noble gas. Eleven electron barriers with those metals, seven of them Cr's, were then 0.77 eV off, or 0.43 without Cr on BN, which was 2.2 eV too low. Three more were stopped unfinished.", "properties": {"electron barrier": {"bar": "missed, with an error in a change of substrate of 0.63 eV, against a bar of 0.40 and 1.31 for predicting no change", "least_change_taken_as_resolved": "0.65 eV"}, "hole barrier": {"bar": "missed, with an error in a change of substrate of 0.80 eV, against a bar of 0.40 and 1.71 for predicting no change", "least_change_taken_as_resolved": "0.8 eV"}}, "failed": {"a barrier's change between two metals on one substrate": "an error of 0.44 eV, against a bar of 0.40 and 0.38 for predicting no change", "work of separation": "an error in a change of 1.04 J/m², against a bar of 0.45 and 0.54 for predicting no change"}}, "known_limit": "Against measurements of liquid metals on crystals with a gap, this method's works of separation did worse than predicting no change. They are those of ideal, clean faces, and can be many times the measured ones, above all on diamond, SiC and nitrides.", "warnings": ["Nothing tests whether the two crystals would react, or whether this interface could be grown. Other faces, endings or oxygen contents can give very different values."], "caution": "Some of these results are doubtful; see the notes after them.", "substrate": {"formula": "MgGeN2", "space_group": "Pna2_1", "lattice_lengths_A": [5.491, 6.593, 5.162], "face": "(010)", "cells_in_the_ending": 1, "outer_planes_before_relaxing": "MgGeN₂, MgGeN₂ at 1.8 Å", "hse06_gap_eV": 4.17, "r2scan_rvv10_gap_without_spin_orbit_coupling_eV": 3.33, "spin_orbit_coupling_included": true, "bare_ionisation_energy_eV": 6.53, "bare_electron_affinity_eV": 2.37}, "film": {"formula": "CuSe2", "space_group": "Pnnm", "lattice_lengths_A": [5.006, 6.195, 3.737], "face": "(010)", "cells_in_the_ending": 1, "outer_planes_before_relaxing": "Se, Cu at 0.7 Å, Se at 1.4 Å", "note": "The lattice lengths are the unstrained crystal's, and the bare levels the strained film's.", "bare_work_function_eV": 5.24}, "fit": "3 cells of CuSe₂(010) on 2 of MgGeN₂(010), with [100] along [001], in 56.7 Å² and 132 atoms; the film is strained by +3.1% and −2.1% in the plane and −0.5% along its normal", "values": {"electron_barrier_eV": 1.48, "hole_barrier_eV": 2.69, "work_of_separation_J_per_m2": 0.83, "shortest_distance_across_A": 1.88, "interface_dipole_eV": 1.4}, "standard_errors": {}, "definitions": {"electron_barrier_eV": "The substrate's conduction edge less the Fermi level.", "hole_barrier_eV": "The Fermi level less the substrate's valence edge.", "work_of_separation_J_per_m2": "The energy to part the interface into two relaxed slabs, with the film still strained.", "shortest_distance_across_A": "The shortest distance between an atom of the substrate and one of the film.", "interface_dipole_eV": "How far joining raises the film's levels against the substrate's, from where a common vacuum level puts them."}, "search": ["the learned potential PET-MAD, with D3's dispersion, relaxed 32 placings of 2 pairs of endings, and has a work of separation of 0.85 J/m² for this one", "MgGeN₂ ends, before relaxing and in one cell of its face, in MgGeN₂, MgGeN₂ at 1.8 Å", "CuSe₂ ends, before relaxing and in one cell of its face, in Se, Cu at 0.7 Å, Se at 1.4 Å"], "other_endings": ["in the same DFT with MgGeN₂ ending in another arrangement of the same planes, which ranks 0.16 J/m² behind: electron barrier 2.23 eV, hole barrier 1.94 eV, dipole +0.68 eV and work of separation 0.77 J/m² (its joined cell's furthest atom, of Se, moved 1.49 Å; less sure, for a rearranged joined cell)"], "bonding": "shortest distance across 1.88 Å (Se–N, the film's atom first); contacts within 1.17 times their covalent radii and 0.7 Å of both atoms' shortest: Se–N 3.5 per nm² at 1.88–1.92 Å, Se–Ge 1.8 per nm² at 2.44 Å, Se–Mg 3.5 per nm² at 2.62 Å", "structure": {"cell_A": [[5.162, 0.0, 0.0], [0.0, 10.981, 0.0], [0.0, 0.0, 44.8]], "symbols": "N Ge Mg N N Mg Ge N N Ge Mg N N Mg Ge N N Ge Mg N N Mg Ge N N Ge Mg N N Mg Ge N N Ge Mg N N Mg Ge N N Ge Mg N N Mg Ge N N Ge Mg N N Mg Ge N N Ge Mg N N Mg Ge N N Ge Mg N N Mg Ge N N Ge Mg N N Mg Ge N N Ge Mg N N Mg Ge N N Ge Mg N N Mg Ge N Se Cu Se Se Cu Se Se Cu Se Se Cu Se Se Cu Se Se Cu Se Se Cu Se Se Cu Se Se Cu Se Se Cu Se Se Cu Se Se Cu Se", "substrate_atoms": 96, "positions_from_the_learned_potential_A": [[3.08, 2.25, 6.71], [2.46, 0.68, 7.14], [5.08, 2.25, 6.87], [0.71, 0.36, 6.98], [3.29, 5.14, 8.39], [2.57, 3.25, 8.44], [5.14, 5.09, 8.49], [0.48, 3.3, 8.6], [0.49, 0.56, 10.02], [5.11, 2.35, 10.13], [2.59, 0.47, 10.19], [3.26, 2.43, 10.25], [0.68, 3.08, 11.67], [5.16, 5.02, 11.77], [2.54, 3.15, 11.79], [3.07, 4.94, 11.91], [3.07, 2.2, 13.31], [2.54, 0.4, 13.43], [5.16, 2.28, 13.44], [0.68, 0.33, 13.55], [3.26, 5.16, 14.96], [2.58, 3.21, 15.07], [5.12, 5.09, 15.09], [0.49, 3.3, 15.2], [0.49, 0.55, 16.61], [5.12, 2.34, 16.72], [2.58, 0.47, 16.74], [3.26, 2.42, 16.85], [0.68, 3.08, 18.26], [5.16, 5.02, 18.37], [2.54, 3.15, 18.38], [3.07, 4.94, 18.5], [3.07, 2.2, 19.9], [2.54, 0.4, 20.02], [5.16, 2.28, 20.04], [0.69, 0.34, 20.17], [3.27, 5.09, 21.51], [2.59, 3.15, 21.7], [5.12, 5.05, 21.65], [0.48, 3.26, 21.83], [0.48, 0.57, 23.3], [5.16, 2.38, 23.42], [2.6, 0.48, 23.48], [3.29, 2.46, 23.6], [0.7, 3.21, 24.9], [5.15, 5.13, 24.92], [2.5, 3.36, 25.02], [3.02, 5.19, 24.98], [3.08, 7.74, 6.71], [2.46, 6.17, 7.14], [5.08, 7.74, 6.87], [0.71, 5.85, 6.98], [3.29, 10.63, 8.39], [2.57, 8.74, 8.44], [5.14, 10.58, 8.49], [0.48, 8.79, 8.6], [0.49, 6.05, 10.02], [5.11, 7.84, 10.13], [2.59, 5.96, 10.19], [3.26, 7.92, 10.25], [0.68, 8.57, 11.67], [5.16, 10.51, 11.77], [2.54, 8.64, 11.79], [3.07, 10.43, 11.91], [3.07, 7.69, 13.31], [2.54, 5.9, 13.43], [5.16, 7.77, 13.44], [0.68, 5.82, 13.55], [3.26, 10.65, 14.96], [2.58, 8.7, 15.07], [5.12, 10.58, 15.09], [0.49, 8.79, 15.2], [0.49, 6.04, 16.61], [5.12, 7.83, 16.72], [2.58, 5.96, 16.74], [3.26, 7.91, 16.85], [0.68, 8.57, 18.26], [5.16, 10.51, 18.37], [2.54, 8.64, 18.38], [3.07, 10.43, 18.5], [3.07, 7.69, 19.9], [2.54, 5.9, 20.02], [5.16, 7.77, 20.04], [0.69, 5.81, 20.14], [3.26, 10.73, 21.61], [2.57, 8.77, 21.59], [5.13, 10.62, 21.72], [0.48, 8.83, 21.73], [0.48, 6.05, 23.13], [5.13, 7.83, 23.21], [2.54, 5.98, 23.16], [3.28, 7.87, 23.28], [0.7, 8.59, 24.68], [0.05, 10.44, 25.03], [2.48, 8.48, 24.78], [3.12, 10.17, 25.2], [1.16, 8.47, 38.09], [2.58, 10.3, 37.17], [4.32, 8.47, 36.83], [1.66, 10.3, 34.92], [0.02, 8.47, 34.3], [3.57, 10.3, 33.56], [0.95, 8.46, 31.55], [2.59, 10.29, 31.29], [4.01, 8.45, 30.36], [0.63, 10.52, 27.57], [4.51, 8.52, 28.08], [2.97, 10.22, 27.1], [1.16, 1.15, 38.09], [2.58, 2.98, 37.17], [4.32, 1.15, 36.83], [1.66, 2.98, 34.92], [0.02, 1.15, 34.3], [3.57, 2.98, 33.56], [0.93, 1.1, 31.83], [2.59, 3.02, 31.22], [4.11, 1.15, 30.51], [1.79, 3.2, 28.79], [0.14, 1.59, 28.54], [3.56, 2.81, 27.19], [1.16, 4.81, 38.09], [2.58, 6.64, 37.17], [4.32, 4.81, 36.83], [1.66, 6.64, 34.92], [0.02, 4.81, 34.3], [3.57, 6.64, 33.56], [0.97, 4.87, 31.81], [2.62, 6.63, 31.29], [4.19, 4.84, 30.44], [0.29, 6.5, 27.09], [5.03, 4.5, 28.24], [2.8, 6.44, 26.38]], "relaxed_positions_A": [[3.08, 2.25, 6.71], [2.46, 0.68, 7.14], [5.08, 2.25, 6.87], [0.71, 0.36, 6.98], [3.29, 5.14, 8.39], [2.57, 3.25, 8.44], [5.14, 5.09, 8.49], [0.48, 3.3, 8.6], [0.49, 0.56, 10.02], [5.11, 2.35, 10.13], [2.59, 0.47, 10.19], [3.26, 2.43, 10.25], [0.68, 3.08, 11.67], [5.16, 5.02, 11.77], [2.54, 3.15, 11.79], [3.07, 4.94, 11.91], [3.07, 2.2, 13.31], [2.54, 0.4, 13.43], [5.16, 2.28, 13.44], [0.68, 0.33, 13.55], [3.26, 5.16, 14.96], [2.58, 3.21, 15.07], [5.12, 5.09, 15.09], [0.49, 3.3, 15.2], [0.49, 0.55, 16.61], [5.12, 2.34, 16.72], [2.58, 0.47, 16.74], [3.26, 2.42, 16.85], [0.68, 3.08, 18.26], [5.16, 5.02, 18.37], [2.54, 3.15, 18.38], [3.07, 4.94, 18.5], [3.07, 2.2, 19.9], [2.54, 0.4, 20.02], [5.16, 2.28, 20.04], [0.68, 0.34, 20.16], [3.27, 5.09, 21.51], [2.59, 3.15, 21.71], [5.12, 5.04, 21.65], [0.48, 3.26, 21.82], [0.49, 0.57, 23.3], [5.17, 2.39, 23.42], [2.61, 0.5, 23.5], [3.3, 2.48, 23.6], [0.72, 3.22, 24.88], [5.16, 5.12, 24.95], [2.52, 3.35, 25.06], [3.04, 5.19, 24.99], [3.08, 7.74, 6.71], [2.46, 6.17, 7.14], [5.08, 7.74, 6.87], [0.71, 5.85, 6.98], [3.29, 10.63, 8.39], [2.57, 8.74, 8.44], [5.14, 10.58, 8.49], [0.48, 8.79, 8.6], [0.49, 6.05, 10.02], [5.11, 7.84, 10.13], [2.59, 5.96, 10.19], [3.26, 7.92, 10.25], [0.68, 8.57, 11.67], [5.16, 10.51, 11.77], [2.54, 8.64, 11.79], [3.07, 10.43, 11.91], [3.07, 7.69, 13.31], [2.54, 5.9, 13.43], [5.16, 7.77, 13.44], [0.68, 5.82, 13.55], [3.26, 10.65, 14.96], [2.58, 8.7, 15.07], [5.12, 10.58, 15.09], [0.49, 8.79, 15.2], [0.49, 6.04, 16.61], [5.12, 7.83, 16.72], [2.58, 5.96, 16.74], [3.26, 7.91, 16.85], [0.68, 8.57, 18.26], [5.16, 10.51, 18.37], [2.54, 8.64, 18.38], [3.07, 10.43, 18.5], [3.07, 7.69, 19.9], [2.54, 5.9, 20.02], [5.16, 7.77, 20.04], [0.68, 5.82, 20.14], [3.26, 10.74, 21.62], [2.57, 8.78, 21.6], [5.13, 10.62, 21.72], [0.48, 8.83, 21.72], [0.48, 6.04, 23.14], [5.13, 7.83, 23.21], [2.54, 5.98, 23.17], [3.28, 7.87, 23.27], [0.71, 8.6, 24.67], [0.05, 10.45, 25.04], [2.48, 8.5, 24.78], [3.14, 10.17, 25.23], [1.12, 8.44, 38.14], [2.54, 10.27, 37.22], [4.28, 8.44, 36.87], [1.61, 10.27, 34.96], [-0.02, 8.44, 34.34], [3.52, 10.27, 33.6], [0.94, 8.43, 31.56], [2.55, 10.27, 31.35], [3.97, 8.43, 30.4], [0.65, 10.55, 27.59], [4.69, 8.51, 28.17], [3.01, 10.1, 27.15], [1.12, 1.12, 38.14], [2.54, 2.95, 37.22], [4.28, 1.12, 36.87], [1.61, 2.95, 34.96], [-0.02, 1.12, 34.34], [3.52, 2.95, 33.6], [0.88, 1.07, 31.85], [2.51, 2.98, 31.29], [4.03, 1.12, 30.55], [1.8, 3.22, 28.79], [0.24, 1.55, 28.71], [3.57, 2.73, 27.17], [1.12, 4.78, 38.14], [2.54, 6.61, 37.22], [4.28, 4.78, 36.87], [1.61, 6.61, 34.96], [-0.02, 4.78, 34.34], [3.52, 6.61, 33.6], [0.96, 4.85, 31.8], [2.6, 6.6, 31.32], [4.14, 4.8, 30.47], [0.31, 6.47, 27.17], [4.99, 4.44, 28.27], [2.82, 6.44, 26.38]], "largest_force_eV_per_A": 0.042}, "notes_on_the_results": {"warnings": ["The joined cell has rearranged, moving an atom of Se in CuSe₂ by 2.1 Å, and another search could end elsewhere."]}, "run_times": ["structure search with the learned potential PET-MAD and D3 (132 atoms): 392 s on 16 vCPUs (AMD EPYC).", "r²SCAN+rVV10 potentials and edges of a bulk crystal in our DFT code (16 atoms): 9 s on 16 vCPUs (AMD EPYC).", "HSE06 band edges of a bulk crystal in our DFT code (16 atoms): 14 s on 16 vCPUs (AMD EPYC).", "r²SCAN+rVV10 relaxation of a slab in our DFT code, 5 runs (36 to 132 atoms): 40 to 420 s each on 16 vCPUs (AMD EPYC, Intel Xeon).", "r²SCAN+rVV10 single point of a slab in our DFT code, 5 runs (36 to 132 atoms): 25 to 482 s each on 16 vCPUs (AMD EPYC, Intel Xeon)."]}